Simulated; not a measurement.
{"material": "Fd-3m Si(100) on I4/mcm TlSe(110)", "family": "junctions of semiconductors and insulators", "design": {"substrate": "TlSe", "film": "Si", "fit": 1}, "method": "One abrupt interface between two stoichiometric slabs in vacuum, at 0 K, with the film strained to the substrate. Indices are on the axes of each space group's standard setting. Each crystal was relaxed beforehand in r²SCAN+rVV10 in VASP. The learned potential PET-MAD ranked its faces and endings, and with D3 chose the arrangement, and but for magnetic metals and some other magnets set the film's thinning and inner displacements and each slab's far face, which DFT holds as they are. r²SCAN+rVV10 in our DFT code (PAW, 480 eV, dipole correction) relaxed up to 6 Å on each side of the interface, and the same atoms of each slab alone, for up to three pairs of endings. The values are those of the pair with the highest work of separation less the cost of its two cuts, which is the potential's less what the bare slabs gain in DFT. That pair's bare film is then compared, by its shape, with a table, made once beforehand, of the substrates that this library's calculations relaxed for the same cut of its face. Here the most like of them lies clearly above the lowest in a cell that tiles this one, of those with no more paired anions. So the film is also started from that lowest slab, strained to fit, and relaxed and run in the same way as the search's. It ends 0.15 J/m² lower, so the work of separation, the film's bare levels and the dipole are that film's. The field that carries the film's band edges to the interface in the joined cell is still fitted with the search's own film. Band edges are those of the unstrained bulk crystals in HSE06, plus any spin–orbit shift, lined up by the atoms' potentials in each slab's middle, and followed to the interface along any field there. The spin–orbit shifts of TlSe are HSE06's own, on that build. They're how far the whole zone's edges move, against the mean potential, when the coupling is turned on.", "check_against_measurements": {"summary": "The valence offsets were compared with published measurements on 103 pairs, whatever face was measured, and the conduction offsets on 40, many of them derived from measured gaps. They were 0.91 and 0.93 eV off (root mean square). Half of the valence offsets were within 0.38 eV, but 19 missed by over 1 eV, and the worst by 3.9 eV. Sorted afterwards, those with a face that is said to be made neutral by a partly filled plane, or with a warning of a field, did no better than predicting no change, and those with a gap of over 6 eV were about 1.2 eV off. The work and the dipole are unchecked. About a fifth of the library was added after this comparison: most of its magnets, ordered alloys and semimetals, every crystal of over 24 atoms, and those with Pr, Nd or a noble gas.", "properties": {"valence offset": {"bar": "missed, with a mean error in a change of 0.92 eV, against a bar of 0.35 and 1.76 for predicting no change", "least_change_taken_as_resolved": "0.95 eV"}, "conduction offset": {"bar": "missed, with a mean error in a change of 0.70 eV, against a bar of 0.35 and 1.42 for predicting no change", "least_change_taken_as_resolved": "0.95 eV"}}}, "known_limit": "Our DFT code often warns that a k-mesh, which is shifted off Γ, lacks the crystal's symmetry. For 107 bulk crystals with that warning, the HSE06 gaps were within 0.1 eV of VASP's. Its effect on the slabs is untested.", "warnings": ["Nothing tests how far the two crystals would react in time, or whether this interface could be grown. Other faces, endings or oxygen contents can give very different values."], "caution": "Some of these results are doubtful; see the notes after them.", "substrate": {"formula": "TlSe", "space_group": "I4/mcm", "lattice_lengths_A": [8.043, 8.043, 7.039], "face": "(110)", "cells_in_the_ending": 1, "outer_planes_before_relaxing": "Tl, Se at 0.8 Å, Tl₂Se₂ at 2.8 Å (the cut goes through a plane of Tl₂, and leaves it partly filled, with Tl)", "on_the_relaxed_bare_face": "each element's outermost atom lies at a depth of 0.0 Å for Tl and 0.5 Å for Se", "hse06_gap_eV": 0.48, "r2scan_rvv10_gap_without_spin_orbit_coupling_eV": 0.17, "spin_orbit_coupling_included": true, "bare_ionisation_energy_eV": 4.44, "bare_electron_affinity_eV": 3.96}, "film": {"formula": "Si", "space_group": "Fd-3m", "lattice_lengths_A": [5.431, 5.431, 5.431], "face": "(100)", "cells_in_the_ending": 1, "outer_planes_before_relaxing": "Si, Si at 1.4 Å, Si at 2.7 Å", "note": "The lattice lengths are the unstrained crystal's, and the bare levels the strained film's.", "hse06_gap_eV": 1.12, "r2scan_rvv10_gap_without_spin_orbit_coupling_eV": 0.72, "spin_orbit_coupling_included": false, "bare_ionisation_energy_eV": 5.4, "bare_electron_affinity_eV": 4.29}, "fit": "8 cells of Si(100) on 3 of TlSe(110), with [010] along [1-10], in 120.1 Å² and 248 atoms; the film is strained by +4.7% and −2.8% in the plane and −0.6% along its normal", "values": {"valence_offset_eV": -0.21, "conduction_offset_eV": 0.43, "work_of_separation_J_per_m2": 1.14, "shortest_distance_across_A": 2.26, "interface_dipole_eV": 0.76, "alignment": "straddling (type I), with the lower conduction edge in TlSe and the higher valence edge in TlSe"}, "standard_errors": {}, "definitions": {"valence_offset_eV": "The film's valence edge less the substrate's.", "conduction_offset_eV": "The film's conduction edge less the substrate's.", "work_of_separation_J_per_m2": "The energy to part the interface into two relaxed slabs, with the film still strained.", "shortest_distance_across_A": "The shortest distance between an atom of the substrate and one of the film.", "interface_dipole_eV": "How far joining raises the film's levels against the substrate's, from where a common vacuum level puts them."}, "search": ["the learned potential PET-MAD, with D3's dispersion, relaxed 32 placings, and has a work of separation of 1.27 J/m² for this one, against its own bare slabs", "TlSe ends, before relaxing and in one cell of its face, in Tl, Se at 0.8 Å, Tl₂Se₂ at 2.8 Å (the cut goes through a plane of Tl₂, and leaves it partly filled, with Tl)", "Si ends, before relaxing and in one cell of its face, in Si, Si at 1.4 Å, Si at 2.7 Å", "the far face of Si, away from the interface, is capped with hydrogen, which the count of atoms includes"], "other_endings": [], "bonding": "shortest distance across 2.26 Å (Si–Se, the film's atom first); contacts within 1.17 times their covalent radii and 0.7 Å of both atoms' shortest: Si–Se 4.2 per nm² at 2.26–2.42 Å, Si–Tl 4.2 per nm² at 2.65–2.79 Å", "structure": {"cell_A": [[-9.672, 5.985, 0.0], [-0.721, -11.971, 0.0], [0.0, 0.0, 60.48]], "symbols": "Tl Se Tl Tl Se Se Se Tl Tl Se Tl Tl Se Se Se Tl Tl Se Tl Tl Se Se Se Tl Tl Se Tl Tl Se Se Se Tl Tl Se Tl Tl Se Se Se Tl Tl Se Tl Tl Se Se Se Tl Tl Se Tl Tl Se Se Se Tl Tl Se Tl Tl Se Se Se Tl Tl Se Tl Tl Se Se Se Tl Tl Se Tl Tl Se Se Se Tl Tl Se Tl Tl Se Se Se Tl Tl Se Tl Tl Se Se Se Tl Si Si Si Si Si Si Si Si Si Si Si Si Si Si Si Si Si H H Si Si Si Si Si Si Si Si Si Si Si Si Si Si Si Si Si H H Si Si Si Si Si Si Si Si Si Si Si Si Si Si Si Si Si H H Si Si Si Si Si Si Si Si Si Si Si Si Si Si Si Si Si H H Si Si Si Si Si Si Si Si Si Si Si Si Si Si Si Si Si H H Si Si Si Si Si Si Si Si Si Si Si Si Si Si Si Si Si H H Si Si Si Si Si Si Si Si Si Si Si Si Si Si Si Si Si H H Si Si Si Si Si Si Si Si Si Si Si Si Si Si Si Si Si H H", "substrate_atoms": 96, "positions_from_the_learned_potential_A": [[-0.97, -1.59, 7.01], [-9.08, 1.48, 7.47], [-0.51, -5.88, 9.49], [-5.06, -3.1, 9.5], [-6.06, -0.56, 9.54], [-2.49, -2.45, 9.57], [-9.11, 1.49, 11.55], [-2.78, -4.49, 12.41], [-0.93, -1.5, 12.41], [-4.27, -1.5, 13.21], [-5.2, -2.99, 15.26], [-10.03, -0.0, 15.26], [-1.17, -3.41, 15.26], [-7.37, 0.42, 15.26], [-4.27, -1.5, 17.3], [-0.93, -1.5, 18.1], [-2.78, -4.49, 18.1], [-9.11, 1.5, 18.9], [-10.03, -0.0, 20.94], [-5.2, -2.99, 20.94], [-6.01, -0.42, 20.94], [-2.53, -2.57, 20.94], [-9.11, 1.5, 22.99], [-2.67, -4.47, 24.04], [-0.79, -1.52, 23.98], [-4.6, -1.32, 25.72], [-5.48, -2.73, 27.88], [-8.78, -0.12, 25.87], [-0.78, -3.66, 26.54], [-6.85, 0.88, 28.28], [-3.94, 1.06, 29.58], [-2.28, -2.52, 28.62], [-4.67, -7.58, 7.01], [-3.12, -10.49, 7.47], [-3.49, 0.11, 9.49], [-8.05, 2.88, 9.5], [-9.04, 5.43, 9.54], [-6.2, -8.43, 9.57], [-2.42, 1.49, 11.55], [-5.76, 1.5, 12.41], [-4.63, -7.48, 12.41], [-7.25, 4.49, 13.21], [-8.18, 2.99, 15.26], [-3.34, 0.0, 15.26], [-4.88, -9.4, 15.26], [-1.4, -11.55, 15.26], [-7.25, 4.49, 17.3], [-4.63, -7.48, 18.1], [-5.76, 1.5, 18.1], [-2.42, 1.5, 18.9], [-3.34, 0.0, 20.94], [-8.18, 2.99, 20.94], [-9.71, -6.41, 20.94], [-6.24, -8.56, 20.94], [-2.42, 1.5, 22.99], [-5.76, 1.56, 23.73], [-4.41, -7.45, 23.62], [-7.3, 4.37, 24.78], [-8.02, 3.17, 27.13], [-3.27, 0.56, 26.99], [-4.88, -8.96, 26.33], [-0.64, 0.19, 26.95], [-7.78, -6.83, 28.72], [-4.98, -7.5, 28.57], [-7.66, -1.59, 7.01], [-6.1, -4.5, 7.47], [-7.19, -5.88, 9.49], [-2.08, -9.09, 9.5], [-3.08, -6.54, 9.54], [-9.18, -2.45, 9.57], [-6.13, -4.5, 11.55], [-9.47, -4.49, 12.41], [-7.61, -1.5, 12.41], [-1.29, -7.48, 13.21], [-2.21, -8.98, 15.26], [-7.05, -5.99, 15.26], [-7.86, -3.41, 15.26], [-4.38, -5.56, 15.26], [-1.29, -7.48, 17.3], [-7.61, -1.5, 18.1], [-9.47, -4.49, 18.1], [-6.12, -4.49, 18.9], [-7.05, -5.99, 20.94], [-2.21, -8.98, 20.94], [-3.02, -6.41, 20.94], [-9.22, -2.57, 20.94], [-6.12, -4.49, 22.99], [-9.87, -4.23, 23.98], [-7.5, -1.71, 23.47], [-1.38, -7.39, 24.36], [-1.94, -8.23, 26.92], [-6.9, -5.37, 25.67], [-8.05, -3.23, 26.72], [-4.49, -5.23, 26.83], [-1.71, -5.88, 29.41], [-10.23, -4.09, 28.97], [-8.92, -3.3, 52.13], [-1.1, -9.95, 50.84], [-10.25, -5.84, 49.49], [-8.35, -5.44, 48.14], [-8.87, -3.57, 46.8], [-1.1, -9.93, 45.45], [-10.26, -5.81, 44.1], [-8.35, -5.44, 42.75], [-8.87, -3.57, 41.4], [-1.1, -9.93, 40.05], [-10.26, -5.81, 38.7], [-8.35, -5.44, 37.35], [-8.87, -3.57, 36.0], [-1.11, -9.89, 34.72], [-10.26, -5.75, 33.42], [-8.38, -5.41, 32.05], [-8.32, -3.46, 30.74], [-9.17, -1.87, 52.41], [-8.84, -3.92, 53.47], [-9.95, 0.44, 52.13], [-2.12, -6.21, 50.84], [-1.61, -8.08, 49.49], [-9.38, -1.7, 48.14], [-9.9, 0.17, 46.8], [-2.13, -6.19, 45.45], [-1.61, -8.06, 44.1], [-9.38, -1.7, 42.75], [-9.9, 0.17, 41.4], [-2.13, -6.19, 40.05], [-1.61, -8.06, 38.7], [-9.38, -1.7, 37.35], [-9.9, 0.17, 36.0], [-2.15, -6.13, 34.61], [-1.59, -8.06, 33.35], [-9.32, -1.75, 32.06], [-9.55, 0.28, 30.95], [-0.53, -4.11, 52.41], [-9.87, -0.18, 53.47], [-4.09, -6.29, 52.13], [-5.93, -6.96, 50.84], [-5.42, -8.83, 49.49], [-3.52, -8.43, 48.14], [-4.03, -6.56, 46.8], [-5.93, -6.94, 45.45], [-5.42, -8.81, 44.1], [-3.52, -8.43, 42.75], [-4.03, -6.56, 41.4], [-5.93, -6.94, 40.05], [-5.42, -8.81, 38.7], [-3.52, -8.43, 37.35], [-4.03, -6.56, 36.0], [-5.92, -7.01, 34.62], [-5.46, -8.84, 33.15], [-3.41, -8.47, 31.95], [-3.63, -6.54, 30.61], [-4.33, -4.86, 52.41], [-4.01, -6.91, 53.47], [-5.11, -2.55, 52.13], [-6.96, -3.22, 50.84], [-6.45, -5.09, 49.49], [-4.55, -4.69, 48.14], [-5.06, -2.82, 46.8], [-6.96, -3.2, 45.45], [-6.45, -5.07, 44.1], [-4.55, -4.69, 42.75], [-5.06, -2.82, 41.4], [-6.96, -3.2, 40.05], [-6.45, -5.07, 38.7], [-4.55, -4.69, 37.35], [-5.06, -2.82, 36.0], [-6.93, -3.24, 34.65], [-6.41, -5.14, 33.29], [-4.63, -4.66, 31.75], [-5.93, -2.95, 30.53], [-5.36, -1.12, 52.41], [-5.04, -3.17, 53.47], [-6.14, 1.19, 52.13], [-7.99, 0.52, 50.84], [-7.48, -1.35, 49.49], [-5.58, -0.95, 48.14], [-6.09, 0.92, 46.8], [-7.99, 0.54, 45.45], [-7.48, -1.33, 44.1], [-5.57, -0.95, 42.75], [-6.09, 0.92, 41.4], [-7.99, 0.54, 40.05], [-7.48, -1.33, 38.7], [-5.57, -0.95, 37.35], [-6.09, 0.92, 36.0], [-7.98, 0.53, 34.71], [-7.44, -1.33, 33.38], [-5.79, -0.89, 31.72], [-7.17, 0.8, 30.53], [-6.39, 2.62, 52.41], [-6.07, 0.57, 53.47], [-1.31, -1.8, 52.13], [-3.15, -2.47, 50.84], [-2.64, -4.34, 49.49], [-0.74, -3.95, 48.14], [-1.25, -2.07, 46.8], [-3.16, -2.45, 45.45], [-2.64, -4.32, 44.1], [-0.74, -3.94, 42.75], [-1.25, -2.07, 41.4], [-3.16, -2.45, 40.05], [-2.64, -4.32, 38.7], [-0.74, -3.94, 37.35], [-1.25, -2.07, 36.0], [-3.2, -2.4, 34.59], [-2.73, -4.26, 33.21], [-0.68, -3.86, 32.11], [-0.56, -1.95, 30.76], [-1.56, -0.37, 52.41], [-1.23, -2.42, 53.47], [-3.06, -10.03, 52.13], [-4.18, 1.27, 50.84], [-3.67, -0.6, 49.49], [-1.77, -0.2, 48.14], [-3.0, -10.3, 46.8], [-4.18, 1.29, 45.45], [-3.67, -0.58, 44.1], [-1.77, -0.2, 42.75], [-3.0, -10.3, 41.4], [-4.18, 1.29, 40.05], [-3.67, -0.58, 38.7], [-1.77, -0.2, 37.35], [-3.0, -10.3, 36.0], [-4.2, 1.27, 34.56], [-3.74, -0.59, 33.1], [-1.64, -0.24, 31.98], [-2.75, -10.33, 30.63], [-3.31, -8.6, 52.41], [-2.26, 1.32, 53.47], [-7.89, -7.04, 52.13], [-9.02, 4.26, 50.84], [-8.5, 2.39, 49.49], [-6.6, 2.79, 48.14], [-7.84, -7.31, 46.8], [-9.02, 4.29, 45.45], [-8.51, 2.42, 44.1], [-6.6, 2.79, 42.75], [-7.84, -7.31, 41.4], [-9.02, 4.29, 40.05], [-8.51, 2.42, 38.7], [-6.6, 2.79, 37.35], [-7.84, -7.31, 36.0], [-9.01, 4.33, 34.71], [-8.48, 2.44, 33.46], [-6.78, 2.76, 31.86], [-7.87, 4.57, 30.81], [-8.14, -5.61, 52.41], [-7.09, 4.31, 53.47]], "relaxed_positions_A": [[-0.97, -1.59, 7.01], [-9.08, 1.48, 7.47], [-0.51, -5.88, 9.49], [-5.06, -3.1, 9.5], [-6.06, -0.56, 9.54], [-2.49, -2.45, 9.57], [-9.11, 1.49, 11.55], [-2.78, -4.49, 12.41], [-0.93, -1.5, 12.41], [-4.27, -1.5, 13.21], [-5.2, -2.99, 15.26], [-10.03, 0.0, 15.26], [-1.17, -3.41, 15.26], [-7.37, 0.42, 15.26], [-4.27, -1.5, 17.3], [-0.93, -1.5, 18.1], [-2.78, -4.49, 18.1], [-9.11, 1.5, 18.9], [-10.03, 0.0, 20.94], [-5.2, -2.99, 20.94], [-6.01, -0.42, 20.94], [-2.53, -2.57, 20.94], [-9.11, 1.5, 22.99], [-2.66, -4.51, 24.07], [-0.81, -1.52, 24.07], [-4.58, -1.33, 25.76], [-5.57, -2.72, 27.88], [-8.84, -0.07, 25.86], [-0.79, -3.62, 26.52], [-6.96, 0.82, 28.28], [-3.98, 1.09, 29.59], [-2.42, -2.71, 28.71], [-4.67, -7.58, 7.01], [-3.12, -10.49, 7.47], [-3.49, 0.11, 9.49], [-8.05, 2.88, 9.5], [-9.04, 5.43, 9.54], [-6.2, -8.43, 9.57], [-2.42, 1.49, 11.55], [-5.76, 1.5, 12.41], [-4.63, -7.48, 12.41], [-7.25, 4.49, 13.21], [-8.18, 2.99, 15.26], [-3.34, 0.0, 15.26], [-4.88, -9.4, 15.26], [-1.4, -11.55, 15.26], [-7.25, 4.49, 17.3], [-4.63, -7.48, 18.1], [-5.76, 1.5, 18.1], [-2.42, 1.5, 18.9], [-3.34, 0.0, 20.94], [-8.18, 2.99, 20.94], [-9.71, -6.41, 20.94], [-6.24, -8.56, 20.94], [-2.42, 1.5, 22.99], [-5.76, 1.51, 23.84], [-4.43, -7.46, 23.63], [-7.31, 4.32, 24.8], [-8.06, 3.17, 27.2], [-3.22, 0.53, 27.05], [-4.81, -8.97, 26.33], [-0.59, 0.33, 26.88], [-7.76, -6.85, 28.74], [-4.96, -7.54, 28.59], [-7.66, -1.59, 7.01], [-6.1, -4.5, 7.47], [-7.19, -5.88, 9.49], [-2.08, -9.09, 9.5], [-3.08, -6.54, 9.54], [-9.18, -2.45, 9.57], [-6.13, -4.5, 11.55], [-9.47, -4.49, 12.41], [-7.61, -1.5, 12.41], [-1.29, -7.48, 13.21], [-2.21, -8.98, 15.26], [-7.05, -5.99, 15.26], [-7.86, -3.41, 15.26], [-4.38, -5.56, 15.26], [-1.29, -7.48, 17.3], [-7.61, -1.5, 18.1], [-9.47, -4.49, 18.1], [-6.12, -4.49, 18.9], [-7.05, -5.99, 20.94], [-2.21, -8.98, 20.94], [-3.02, -6.41, 20.94], [-9.22, -2.57, 20.94], [-6.12, -4.49, 22.99], [-9.85, -4.25, 23.96], [-7.44, -1.73, 23.58], [-1.37, -7.39, 24.31], [-1.87, -8.25, 26.9], [-6.9, -5.46, 25.76], [-8.05, -3.23, 26.56], [-4.5, -5.22, 26.84], [-1.71, -5.86, 29.39], [-10.29, -4.1, 29.06], [-8.92, -3.29, 52.13], [-1.09, -9.95, 50.84], [-10.25, -5.83, 49.5], [-8.35, -5.43, 48.15], [-8.86, -3.56, 46.8], [-1.09, -9.92, 45.45], [-10.25, -5.81, 44.1], [-8.35, -5.43, 42.75], [-8.86, -3.56, 41.4], [-1.09, -9.92, 40.05], [-10.25, -5.81, 38.7], [-8.35, -5.43, 37.35], [-8.86, -3.56, 36.0], [-1.1, -9.89, 34.72], [-10.27, -5.75, 33.41], [-8.39, -5.4, 32.06], [-8.32, -3.46, 30.72], [-9.16, -1.86, 52.41], [-8.84, -3.91, 53.48], [-9.94, 0.45, 52.13], [-2.12, -6.2, 50.84], [-1.6, -8.07, 49.5], [-9.38, -1.69, 48.15], [-9.89, 0.18, 46.8], [-2.12, -6.18, 45.45], [-1.61, -8.05, 44.1], [-9.37, -1.69, 42.75], [-9.89, 0.18, 41.4], [-2.12, -6.18, 40.05], [-1.61, -8.05, 38.7], [-9.37, -1.69, 37.35], [-9.89, 0.18, 36.0], [-2.14, -6.13, 34.61], [-1.59, -8.06, 33.36], [-9.33, -1.76, 32.05], [-9.55, 0.29, 30.97], [-0.52, -4.1, 52.41], [-9.87, -0.17, 53.48], [-4.08, -6.28, 52.13], [-5.93, -6.95, 50.84], [-5.41, -8.82, 49.5], [-3.51, -8.43, 48.15], [-4.02, -6.55, 46.8], [-5.93, -6.93, 45.45], [-5.41, -8.8, 44.1], [-3.51, -8.42, 42.75], [-4.02, -6.55, 41.4], [-5.93, -6.93, 40.05], [-5.41, -8.8, 38.7], [-3.51, -8.42, 37.35], [-4.02, -6.55, 36.0], [-5.91, -7.0, 34.62], [-5.45, -8.83, 33.15], [-3.41, -8.47, 31.95], [-3.61, -6.53, 30.63], [-4.33, -4.85, 52.41], [-4.0, -6.9, 53.48], [-5.11, -2.54, 52.13], [-6.95, -3.21, 50.84], [-6.44, -5.08, 49.5], [-4.54, -4.68, 48.15], [-5.05, -2.81, 46.8], [-6.96, -3.19, 45.45], [-6.44, -5.06, 44.1], [-4.54, -4.68, 42.75], [-5.05, -2.81, 41.4], [-6.96, -3.19, 40.05], [-6.44, -5.06, 38.7], [-4.54, -4.68, 37.35], [-5.05, -2.81, 36.0], [-6.93, -3.23, 34.65], [-6.4, -5.13, 33.28], [-4.63, -4.66, 31.74], [-5.94, -2.94, 30.53], [-5.36, -1.11, 52.41], [-5.03, -3.16, 53.48], [-6.14, 1.2, 52.13], [-7.98, 0.53, 50.84], [-7.47, -1.34, 49.5], [-5.57, -0.94, 48.15], [-6.08, 0.93, 46.8], [-7.99, 0.55, 45.45], [-7.47, -1.32, 44.1], [-5.57, -0.94, 42.75], [-6.08, 0.93, 41.4], [-7.99, 0.55, 40.05], [-7.47, -1.32, 38.7], [-5.57, -0.94, 37.35], [-6.08, 0.93, 36.0], [-7.97, 0.54, 34.71], [-7.45, -1.33, 33.37], [-5.79, -0.88, 31.73], [-7.19, 0.8, 30.56], [-6.39, 2.63, 52.41], [-6.06, 0.58, 53.48], [-1.3, -1.79, 52.13], [-3.15, -2.46, 50.84], [-2.63, -4.33, 49.5], [-0.73, -3.94, 48.15], [-1.25, -2.07, 46.8], [-3.15, -2.44, 45.45], [-2.64, -4.31, 44.1], [-0.73, -3.94, 42.75], [-1.25, -2.07, 41.4], [-3.15, -2.44, 40.05], [-2.64, -4.31, 38.7], [-0.73, -3.94, 37.35], [-1.25, -2.07, 36.0], [-3.2, -2.4, 34.59], [-2.71, -4.25, 33.2], [-0.66, -3.83, 32.1], [-0.55, -1.97, 30.65], [-1.55, -0.36, 52.41], [-1.22, -2.41, 53.48], [-3.05, -10.02, 52.13], [-4.18, 1.28, 50.84], [-3.66, -0.59, 49.5], [-1.76, -0.2, 48.15], [-3.0, -10.3, 46.8], [-4.18, 1.3, 45.45], [-3.66, -0.57, 44.1], [-1.76, -0.19, 42.75], [-3.0, -10.3, 41.4], [-4.18, 1.3, 40.05], [-3.66, -0.57, 38.7], [-1.76, -0.19, 37.35], [-3.0, -10.3, 36.0], [-4.19, 1.28, 34.55], [-3.73, -0.58, 33.09], [-1.63, -0.27, 31.95], [-2.78, -10.34, 30.65], [-3.3, -8.59, 52.41], [-2.25, 1.33, 53.48], [-7.89, -7.03, 52.13], [-9.01, 4.27, 50.84], [-8.5, 2.4, 49.5], [-6.6, 2.8, 48.15], [-7.83, -7.3, 46.8], [-9.01, 4.29, 45.45], [-8.5, 2.42, 44.1], [-6.6, 2.8, 42.75], [-7.83, -7.3, 41.4], [-9.01, 4.29, 40.05], [-8.5, 2.42, 38.7], [-6.6, 2.8, 37.35], [-7.83, -7.3, 36.0], [-9.01, 4.34, 34.71], [-8.48, 2.44, 33.46], [-6.76, 2.76, 31.87], [-7.88, 4.57, 30.84], [-8.14, -5.6, 52.41], [-7.09, 4.32, 53.48]], "largest_force_eV_per_A": 0.019}, "notes_on_the_results": {"warnings": ["TlSe's bare levels, and so the dipole, are those of its partly filled plane, and may be far from a real surface's. So may the line-up, where the crystals hardly bond.", "Alone, the slab of Si has states deep in its gap, as a face that isn't fully reconstructed does. Its bare levels, the dipole and the work may therefore be far from a real surface's, and so may the line-up where the crystals hardly bond.", "The joined cell has rearranged, moving an atom of Tl in TlSe by 3.4 Å, and another search could end elsewhere.", "The joined cell is the search's own, and wasn't started again from the lower bare film, so it may not be the lowest. A lower one would have a higher work, and could have another line-up and dipole.", "The comparison with measurements had each search's own bare slabs and joined cell, so it doesn't test a work that is found this way.", "The comparison with measurements had no search of the whole zone, and took every spin–orbit shift from r²SCAN, so it doesn't test how the edges of TlSe are found here."]}, "run_times": ["structure search with the learned potential PET-MAD and D3 (248 atoms): 743 s on 16 vCPUs (AMD EPYC).", "r²SCAN+rVV10 potentials and edges of a bulk crystal in our DFT code, 2 runs (2 to 8 atoms): 5 to 18 s each on 16 vCPUs (Intel Xeon).", "HSE06 band edges of a bulk crystal in our DFT code, 2 runs (2 to 8 atoms): 6 to 10 s each on 16 vCPUs (AMD EPYC, Intel Xeon).", "r²SCAN+rVV10 relaxation of a slab in our DFT code, 3 runs (96 to 248 atoms): 111 to 529 s each on 16 vCPUs (AMD EPYC).", "r²SCAN+rVV10 single point of a slab in our DFT code, 3 runs (96 to 248 atoms): 48 to 175 s each on 16 vCPUs (AMD EPYC).", "r²SCAN+rVV10 relaxation of the film that starts from the table's slab in our DFT code (152 atoms): 235 s on 16 vCPUs (Intel Xeon).", "r²SCAN+rVV10 single point of the film that starts from the table's slab in our DFT code (152 atoms): 68 s on 16 vCPUs (Intel Xeon).", "HSE06 band edges of TlSe, at listed points and over the zone, in our DFT code (8 atoms): 20 s on 16 vCPUs (AMD EPYC).", "HSE06 band edges of TlSe over the zone, without and with spin–orbit coupling, each started from r²SCAN, in our DFT code (8 atoms): 347 s on 16 vCPUs (Intel Xeon).", "HSE06 band edges of Si, at listed points and over the zone, in our DFT code (2 atoms): 7 s on 16 vCPUs (AMD EPYC)."]}